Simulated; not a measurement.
{"material": "C2/m NbAs₂(20-1) on Pnma InSbS₃(001)", "family": "metals on semiconductors and insulators", "design": {"substrate": "InSbS3", "film": "NbAs2", "fit": 1}, "method": "One abrupt interface between two stoichiometric slabs in vacuum, at 0 K, with the film strained to the substrate. Indices are on the axes of each space group's standard setting. Each crystal was relaxed beforehand in r²SCAN+rVV10 in VASP. The learned potential PET-MAD ranked its faces and endings, and with D3 chose the arrangement, and but for magnetic metals and some other magnets set the film's thinning and inner displacements and each slab's far face, which DFT holds as they are. r²SCAN+rVV10 in our DFT code (PAW, 480 eV, dipole correction) relaxed up to 6 Å on each side of the interface, and the same atoms of each slab alone, for up to three pairs of endings. The values are those of the pair with the highest work of separation less the cost of its two cuts, which is the potential's less what the bare slabs gain in DFT. Band edges are those of the unstrained bulk crystals in HSE06, plus any spin–orbit shift from r²SCAN in VASP, lined up by the atoms' potentials in each slab's middle, and followed to the interface along any field there.", "check_against_measurements": {"summary": "The barriers were compared with published measurements on 249 pairs, whatever face was measured and with a pair's two barriers related by its measured gap, and were 0.45 eV off for electrons and 0.53 for holes (root mean square), with the largest misses on wide gaps. Their differences between two substrates under one metal beat predicting none, though for electrons only narrowly without the gaps of over 5 eV, but those between two metals on one substrate didn't: they were 0.44 eV off against 0.38, though 70% of those measured at 0.2 eV or more had the right sign. The works were compared with those of 62 pairs, mostly from liquid drops on ceramics or glass and then raised by 28% (the median by which the solid metals' calculated surface energies exceed their liquids' measured surface tensions), and were 0.76 J/m² too high on average, most of all on nitrides, SiC and diamond, and their differences were worse than predicting none (1.04 against 0.54 J/m²). The dipole is unchecked. Where two metals' barriers were calculated to differ by 0.65 eV or more, the measured difference was typically a third of that, so a ranking of metals is the calculation's, and may not hold in real contacts. The 25 electron barriers that were calculated at 0.6 eV or less, with 1.5 eV or more for holes, were 0.5 eV too low on average. About a fifth of the library was added after this comparison: most of its magnets, ordered alloys and semimetals, every crystal of over 24 atoms, and those with Pr, Nd or a noble gas. Eleven electron barriers with those metals, seven of them Cr's, were then 0.77 eV off, or 0.43 without Cr on BN, which was 2.2 eV too low. Three more were stopped unfinished.", "properties": {"electron barrier": {"bar": "missed, with an error in a change of substrate of 0.63 eV, against a bar of 0.40 and 1.31 for predicting no change", "least_change_taken_as_resolved": "0.65 eV"}, "hole barrier": {"bar": "missed, with an error in a change of substrate of 0.80 eV, against a bar of 0.40 and 1.71 for predicting no change", "least_change_taken_as_resolved": "0.8 eV"}}, "failed": {"a barrier's change between two metals on one substrate": "an error of 0.44 eV, against a bar of 0.40 and 0.38 for predicting no change", "work of separation": "an error in a change of 1.04 J/m², against a bar of 0.45 and 0.54 for predicting no change"}}, "known_limit": "Against measurements of liquid metals on crystals with a gap, this method's works of separation did worse than predicting no change. They are those of ideal, clean faces, and can be many times the measured ones, above all on diamond, SiC and nitrides.", "warnings": ["Nothing tests how far the two crystals would react in time, or whether this interface could be grown. Other faces, endings or oxygen contents can give very different values."], "caution": "Some of these results are doubtful; see the notes after them.", "substrate": {"formula": "InSbS3", "space_group": "Pnma", "lattice_lengths_A": [9.315, 3.827, 13.332], "face": "(001)", "cells_in_the_ending": 1, "outer_planes_before_relaxing": "S, Sb at 0.8 Å, S at 1.2 Å, In at 2.2 Å", "on_the_relaxed_bare_face": "each element's outermost atom lies at a depth of 0.0 Å for S, 0.9 Å for Sb and 2.0 Å for In", "hse06_gap_eV": 2.15, "r2scan_rvv10_gap_without_spin_orbit_coupling_eV": 1.7, "spin_orbit_coupling_included": true, "bare_ionisation_energy_eV": 6.54, "bare_electron_affinity_eV": 4.38}, "film": {"formula": "NbAs2", "space_group": "C2/m", "lattice_lengths_A": [9.362, 3.405, 7.82], "face": "(20-1)", "cells_in_the_ending": 1, "outer_planes_before_relaxing": "As₂, Nb at 0.8 Å, Nb at 1.9 Å, As₂ at 2.6 Å", "on_the_relaxed_bare_face": "each element's outermost atom lies at a depth of 0.0 Å for As and 0.9 Å for Nb", "note": "The lattice lengths are the unstrained crystal's, and the bare levels the strained film's.", "bare_work_function_eV": 5.07}, "fit": "6 cells of NbAs₂(20-1) on 4 of InSbS₃(001), with [010] along [1-10], in 142.6 Å² and 228 atoms; the film is strained by +5.0% and −3.0% in the plane and −0.2% along its normal", "values": {"electron_barrier_eV": 0.45, "hole_barrier_eV": 1.7, "work_of_separation_J_per_m2": 0.42, "shortest_distance_across_A": 2.54, "interface_dipole_eV": 0.24}, "standard_errors": {}, "definitions": {"electron_barrier_eV": "The substrate's conduction edge less the Fermi level.", "hole_barrier_eV": "The Fermi level less the substrate's valence edge.", "work_of_separation_J_per_m2": "The energy to part the interface into two relaxed slabs, with the film still strained.", "shortest_distance_across_A": "The shortest distance between an atom of the substrate and one of the film.", "interface_dipole_eV": "How far joining raises the film's levels against the substrate's, from where a common vacuum level puts them."}, "search": ["the learned potential PET-MAD, with D3's dispersion, relaxed 32 placings, and has a work of separation of 0.56 J/m² for this one", "InSbS₃ ends, before relaxing and in one cell of its face, in S, Sb at 0.8 Å, S at 1.2 Å, In at 2.2 Å", "NbAs₂ ends, before relaxing and in one cell of its face, in As₂, Nb at 0.8 Å, Nb at 1.9 Å, As₂ at 2.6 Å"], "other_endings": [], "bonding": "shortest distance across 2.54 Å (As–S, the film's atom first); contacts within 1.17 times their covalent radii and 0.7 Å of both atoms' shortest: As–S 0.7 per nm² at 2.54 Å, Nb–S 1.4 per nm² at 2.70–2.76 Å, As–Sb 0.7 per nm² at 2.85 Å", "structure": {"cell_A": [[3.827, 9.315, 0.0], [-11.481, 9.315, 0.0], [0.0, 0.0, 46.08]], "symbols": "S Sb S In S S In S Sb S S Sb S In S S In S Sb S S Sb S In S S In S Sb S S Sb S In S S In S Sb S S Sb S In S S In S Sb S S Sb S In S S In S Sb S S Sb S In S S In S Sb S S Sb S In S S In S Sb S S Sb S In S S In S Sb S S Sb S In S S In S Sb S S Sb S In S S In S Sb S S Sb S In S S In S Sb S As As Nb Nb As As As As Nb Nb As As As As Nb Nb As As As As Nb Nb As As As As Nb Nb As As As As Nb Nb As As As As Nb Nb As As As As Nb Nb As As As As Nb Nb As As As As Nb Nb As As As As Nb Nb As As As As Nb Nb As As As As Nb Nb As As As As Nb Nb As As As As Nb Nb As As As As Nb Nb As As As As Nb Nb As As As As Nb Nb As As", "substrate_atoms": 120, "positions_from_the_learned_potential_A": [[-8.61, 7.65, 6.73], [-10.52, 9.11, 7.66], [-6.7, 13.84, 7.86], [-4.78, 15.28, 8.75], [-4.78, 10.77, 9.3], [-6.69, 17.09, 9.72], [-6.69, 12.61, 10.08], [-4.78, 14.03, 11.02], [-4.78, 9.54, 11.49], [-6.7, 11.09, 12.22], [-6.7, 15.74, 13.38], [-4.78, 14.21, 14.16], [-4.78, 9.35, 14.58], [-6.7, 17.23, 15.53], [-6.7, 12.49, 15.91], [-4.78, 15.45, 16.36], [-4.78, 10.71, 16.74], [-10.52, 9.28, 17.69], [-6.7, 13.73, 18.11], [-4.78, 12.2, 18.89], [-8.61, 7.54, 20.05], [-10.55, 9.19, 20.83], [-6.75, 13.85, 21.28], [-4.84, 15.26, 22.09], [-4.79, 10.99, 22.63], [-6.73, 17.1, 22.97], [-6.68, 12.68, 23.58], [-4.79, 14.21, 24.41], [-4.82, 9.31, 24.45], [-6.86, 10.8, 25.43], [-4.78, 7.65, 6.73], [-6.69, 9.11, 7.66], [-2.87, 13.84, 7.86], [-4.78, 5.96, 8.75], [-0.96, 10.77, 9.3], [-6.69, 7.77, 9.72], [-2.87, 12.61, 10.08], [-4.78, 4.71, 11.02], [-0.96, 9.54, 11.49], [-2.87, 11.09, 12.22], [-6.7, 6.43, 13.38], [-4.78, 4.9, 14.16], [-0.96, 9.35, 14.58], [-6.7, 7.91, 15.53], [-2.87, 12.49, 15.91], [-4.78, 6.14, 16.36], [-0.96, 10.71, 16.74], [-6.7, 9.28, 17.69], [-2.87, 13.73, 18.11], [-0.96, 12.2, 18.89], [-4.78, 7.54, 20.05], [-6.7, 9.12, 20.56], [-2.83, 13.98, 21.29], [-4.75, 6.1, 22.22], [-1.0, 11.0, 22.48], [-6.56, 7.97, 22.99], [-2.83, 12.75, 23.55], [-4.73, 4.91, 24.47], [-0.94, 9.57, 24.6], [-2.67, 11.18, 25.57], [2.87, 7.65, 6.73], [0.96, 9.11, 7.66], [0.96, 4.52, 7.86], [-8.61, 15.28, 8.75], [-8.61, 10.77, 9.3], [0.96, 7.77, 9.72], [0.96, 3.29, 10.08], [-8.61, 14.03, 11.02], [-8.61, 9.54, 11.49], [-10.52, 11.09, 12.22], [0.96, 6.43, 13.38], [-8.61, 14.21, 14.16], [-8.61, 9.35, 14.58], [0.96, 7.91, 15.53], [0.96, 3.18, 15.91], [-8.61, 15.45, 16.36], [-8.61, 10.71, 16.74], [0.96, 9.28, 17.69], [0.96, 4.42, 18.11], [-8.61, 12.2, 18.89], [2.87, 7.54, 20.05], [0.97, 9.08, 20.67], [0.92, 4.58, 21.2], [-8.68, 15.28, 22.14], [-8.7, 10.75, 22.48], [0.94, 7.83, 22.94], [0.93, 3.19, 23.38], [-8.71, 13.99, 24.38], [-8.69, 9.18, 24.48], [-10.57, 10.64, 25.52], [-0.96, 7.65, 6.73], [-2.86, 9.11, 7.66], [-2.87, 4.52, 7.86], [-0.95, 5.96, 8.75], [-0.96, 1.45, 9.3], [-2.87, 7.77, 9.72], [-2.87, 3.29, 10.08], [-0.95, 4.71, 11.02], [2.87, 9.54, 11.49], [0.96, 11.09, 12.22], [-2.87, 6.43, 13.38], [-0.96, 4.9, 14.16], [2.87, 9.35, 14.58], [-2.87, 7.91, 15.53], [-2.87, 3.18, 15.91], [-0.96, 6.14, 16.36], [-0.96, 1.4, 16.74], [-2.87, 9.28, 17.69], [-2.87, 4.42, 18.11], [-0.96, 2.89, 18.89], [-0.96, 7.54, 20.05], [-2.84, 9.13, 20.68], [-2.87, 4.7, 21.24], [-0.92, 6.02, 22.21], [-0.89, 1.39, 22.47], [-2.88, 7.96, 22.99], [-2.94, 3.4, 23.41], [-0.91, 4.67, 24.38], [2.81, 9.26, 24.52], [1.07, 11.02, 25.29], [-2.01, 6.2, 39.35], [1.51, 4.6, 39.07], [-0.93, 3.83, 38.47], [-8.01, 12.86, 37.46], [0.99, 2.85, 36.89], [-1.09, 5.77, 36.58], [-3.32, 4.92, 34.74], [0.33, 3.18, 34.5], [-0.86, 5.59, 33.9], [-9.23, 11.55, 32.83], [1.06, 4.64, 32.23], [-2.31, 4.44, 31.99], [-9.04, 11.38, 30.1], [0.43, 4.96, 29.82], [-2.07, 4.32, 29.28], [-9.12, 13.36, 28.24], [-0.11, 3.35, 27.71], [-2.34, 6.31, 27.36], [-7.75, 10.86, 39.35], [-4.23, 9.26, 39.07], [-6.67, 8.49, 38.47], [-2.27, 8.2, 37.46], [-4.75, 7.5, 36.89], [-6.83, 10.43, 36.58], [-9.06, 9.58, 34.74], [-5.41, 7.84, 34.5], [-6.6, 10.25, 33.9], [-3.49, 6.89, 32.83], [-4.68, 9.3, 32.23], [-8.05, 9.09, 31.98], [-3.29, 6.68, 30.14], [-5.39, 9.59, 29.89], [-7.83, 8.89, 29.24], [-3.43, 8.6, 28.31], [-5.84, 7.85, 27.5], [-8.01, 10.97, 27.61], [-3.28, 3.1, 39.35], [0.23, 1.5, 39.07], [1.62, 10.04, 38.47], [-9.29, 9.76, 37.46], [3.54, 9.06, 36.89], [-2.36, 2.66, 36.58], [-0.77, 11.13, 34.74], [2.89, 9.39, 34.5], [-2.13, 2.48, 33.9], [-6.68, 17.76, 32.83], [-0.21, 1.54, 32.23], [0.25, 10.65, 32.01], [-6.43, 17.57, 30.12], [-0.88, 1.86, 29.83], [0.46, 10.45, 29.32], [-10.48, 10.23, 28.16], [2.39, 9.36, 27.7], [-3.6, 3.11, 27.52], [-9.02, 7.76, 39.35], [-5.51, 6.16, 39.07], [-4.12, 14.7, 38.47], [-3.55, 5.1, 37.46], [-2.2, 13.71, 36.89], [-8.1, 7.32, 36.58], [-6.51, 15.79, 34.74], [-2.85, 14.05, 34.5], [-7.87, 7.14, 33.9], [-0.94, 13.1, 32.83], [-5.95, 6.2, 32.23], [-5.49, 15.31, 31.98], [-0.73, 12.92, 30.06], [-6.59, 6.51, 29.79], [-5.25, 15.13, 29.26], [-4.7, 5.55, 28.18], [-3.31, 14.09, 27.62], [-9.36, 7.81, 27.33], [-0.73, 9.31, 39.35], [2.79, 7.71, 39.07], [0.35, 6.94, 38.47], [-6.74, 15.97, 37.46], [2.27, 5.95, 36.89], [0.19, 8.87, 36.58], [-2.04, 8.03, 34.74], [1.61, 6.28, 34.5], [0.42, 8.69, 33.9], [-7.95, 14.65, 32.83], [2.34, 7.75, 32.23], [-1.02, 7.54, 31.99], [-7.72, 14.5, 30.16], [1.68, 8.05, 29.84], [-0.8, 7.32, 29.29], [-7.86, 16.38, 28.27], [1.18, 6.34, 27.62], [-1.0, 9.24, 27.49], [-6.47, 13.97, 39.35], [-2.95, 12.37, 39.07], [-5.39, 11.6, 38.47], [-0.99, 11.31, 37.46], [-3.47, 10.61, 36.89], [-5.55, 13.53, 36.58], [-7.78, 12.68, 34.74], [-4.13, 10.94, 34.5], [-5.32, 13.35, 33.9], [-2.21, 9.99, 32.83], [-3.4, 12.41, 32.23], [-6.76, 12.2, 32.02], [-2.0, 9.79, 30.15], [-4.0, 12.75, 29.82], [-6.53, 12.13, 29.37], [-2.19, 11.66, 28.16], [-4.67, 10.95, 27.9], [-6.75, 14.04, 27.4]], "relaxed_positions_A": [[-8.61, 7.65, 6.73], [-10.52, 9.11, 7.66], [-6.7, 13.84, 7.86], [-4.78, 15.28, 8.75], [-4.78, 10.77, 9.3], [-6.69, 17.09, 9.72], [-6.69, 12.61, 10.08], [-4.78, 14.03, 11.02], [-4.78, 9.54, 11.49], [-6.7, 11.09, 12.22], [-6.7, 15.74, 13.38], [-4.78, 14.21, 14.16], [-4.78, 9.35, 14.58], [-6.7, 17.23, 15.53], [-6.7, 12.49, 15.91], [-4.78, 15.45, 16.36], [-4.78, 10.71, 16.74], [-10.52, 9.28, 17.69], [-6.7, 13.73, 18.11], [-4.78, 12.2, 18.89], [-8.61, 7.54, 20.05], [-10.56, 9.15, 20.88], [-6.75, 13.84, 21.25], [-4.84, 15.26, 22.1], [-4.79, 10.91, 22.64], [-6.7, 17.06, 22.99], [-6.7, 12.63, 23.55], [-4.78, 14.14, 24.38], [-4.86, 9.32, 24.56], [-6.83, 10.82, 25.49], [-4.78, 7.65, 6.73], [-6.69, 9.11, 7.66], [-2.87, 13.84, 7.86], [-4.78, 5.96, 8.75], [-0.96, 10.77, 9.3], [-6.69, 7.77, 9.72], [-2.87, 12.61, 10.08], [-4.78, 4.71, 11.02], [-0.96, 9.54, 11.49], [-2.87, 11.09, 12.22], [-6.7, 6.43, 13.38], [-4.78, 4.9, 14.16], [-0.96, 9.35, 14.58], [-6.7, 7.91, 15.53], [-2.87, 12.49, 15.91], [-4.78, 6.14, 16.36], [-0.96, 10.71, 16.74], [-6.7, 9.28, 17.69], [-2.87, 13.73, 18.11], [-0.96, 12.2, 18.89], [-4.78, 7.54, 20.05], [-6.7, 9.07, 20.7], [-2.86, 13.94, 21.24], [-4.76, 6.04, 22.17], [-0.99, 10.92, 22.48], [-6.59, 7.91, 23.02], [-2.83, 12.68, 23.5], [-4.73, 4.85, 24.39], [-0.93, 9.54, 24.75], [-2.67, 11.17, 25.59], [2.87, 7.65, 6.73], [0.96, 9.11, 7.66], [0.96, 4.52, 7.86], [-8.61, 15.28, 8.75], [-8.61, 10.77, 9.3], [0.96, 7.77, 9.72], [0.96, 3.29, 10.08], [-8.61, 14.03, 11.02], [-8.61, 9.54, 11.49], [-10.52, 11.09, 12.22], [0.96, 6.43, 13.38], [-8.61, 14.21, 14.16], [-8.61, 9.35, 14.58], [0.96, 7.91, 15.53], [0.96, 3.18, 15.91], [-8.61, 15.45, 16.36], [-8.61, 10.71, 16.74], [0.96, 9.28, 17.69], [0.96, 4.42, 18.11], [-8.61, 12.2, 18.89], [2.87, 7.54, 20.05], [0.96, 9.06, 20.81], [0.92, 4.54, 21.18], [-8.68, 15.26, 22.14], [-8.69, 10.76, 22.57], [0.95, 7.75, 22.96], [0.93, 3.19, 23.4], [-8.69, 13.98, 24.38], [-8.71, 9.17, 24.56], [-10.57, 10.66, 25.6], [-0.96, 7.65, 6.73], [-2.86, 9.11, 7.66], [-2.87, 4.52, 7.86], [-0.95, 5.96, 8.75], [-0.96, 1.45, 9.3], [-2.87, 7.77, 9.72], [-2.87, 3.29, 10.08], [-0.95, 4.71, 11.02], [2.87, 9.54, 11.49], [0.96, 11.09, 12.22], [-2.87, 6.43, 13.38], [-0.96, 4.9, 14.16], [2.87, 9.35, 14.58], [-2.87, 7.91, 15.53], [-2.87, 3.18, 15.91], [-0.96, 6.14, 16.36], [-0.96, 1.4, 16.74], [-2.87, 9.28, 17.69], [-2.87, 4.42, 18.11], [-0.96, 2.89, 18.89], [-0.96, 7.54, 20.05], [-2.83, 9.11, 20.82], [-2.86, 4.65, 21.19], [-0.93, 5.99, 22.19], [-0.89, 1.4, 22.53], [-2.88, 7.87, 23.01], [-2.92, 3.31, 23.35], [-0.94, 4.64, 24.35], [2.78, 9.3, 24.7], [1.04, 11.04, 25.38], [-2.07, 6.19, 39.48], [1.45, 4.59, 39.21], [-0.99, 3.82, 38.6], [-8.07, 12.85, 37.6], [0.93, 2.83, 37.03], [-1.15, 5.75, 36.72], [-3.38, 4.91, 34.88], [0.27, 3.16, 34.64], [-0.92, 5.57, 34.04], [-9.29, 11.53, 32.96], [1.0, 4.63, 32.37], [-2.38, 4.45, 32.12], [-9.1, 11.36, 30.21], [0.35, 4.98, 29.93], [-2.13, 4.32, 29.39], [-9.18, 13.36, 28.38], [-0.15, 3.36, 27.72], [-2.39, 6.3, 27.46], [-7.81, 10.85, 39.48], [-4.29, 9.25, 39.21], [-6.73, 8.47, 38.6], [-2.33, 8.19, 37.6], [-4.81, 7.49, 37.03], [-6.89, 10.41, 36.72], [-9.12, 9.56, 34.88], [-5.47, 7.82, 34.64], [-6.66, 10.23, 34.04], [-3.55, 6.87, 32.96], [-4.74, 9.29, 32.37], [-8.13, 9.11, 32.11], [-3.3, 6.67, 30.27], [-5.44, 9.55, 30.01], [-7.89, 8.92, 29.36], [-3.5, 8.6, 28.44], [-5.89, 7.9, 27.6], [-8.05, 11.01, 27.71], [-3.34, 3.08, 39.48], [0.17, 1.48, 39.21], [1.56, 10.03, 38.6], [-9.35, 9.74, 37.6], [3.48, 9.04, 37.03], [-2.43, 2.65, 36.72], [-0.83, 11.12, 34.88], [2.82, 9.37, 34.64], [-2.19, 2.47, 34.04], [-6.74, 17.74, 32.96], [-0.28, 1.52, 32.37], [0.17, 10.66, 32.13], [-6.48, 17.59, 30.25], [-0.94, 1.89, 29.92], [0.41, 10.5, 29.41], [-10.53, 10.21, 28.26], [2.35, 9.37, 27.76], [-3.65, 3.18, 27.61], [-9.09, 7.74, 39.48], [-5.57, 6.14, 39.21], [-4.18, 14.68, 38.6], [-3.61, 5.08, 37.6], [-2.26, 13.7, 37.03], [-8.17, 7.31, 36.72], [-6.57, 15.77, 34.88], [-2.92, 14.03, 34.64], [-7.93, 7.13, 34.04], [-1.0, 13.08, 32.96], [-6.02, 6.18, 32.37], [-5.57, 15.33, 32.11], [-0.76, 12.89, 30.21], [-6.68, 6.52, 29.92], [-5.32, 15.18, 29.37], [-4.76, 5.55, 28.36], [-3.36, 14.14, 27.67], [-9.43, 7.8, 27.41], [-0.79, 9.29, 39.48], [2.72, 7.69, 39.21], [0.29, 6.92, 38.6], [-6.8, 15.95, 37.6], [2.21, 5.94, 37.03], [0.13, 8.86, 36.72], [-2.11, 8.01, 34.88], [1.55, 6.27, 34.64], [0.36, 8.68, 34.04], [-8.02, 14.64, 32.96], [2.27, 7.73, 32.37], [-1.11, 7.55, 32.13], [-7.76, 14.48, 30.28], [1.6, 8.05, 29.99], [-0.87, 7.36, 29.42], [-7.93, 16.4, 28.43], [1.12, 6.36, 27.71], [-1.09, 9.28, 27.59], [-6.53, 13.95, 39.48], [-3.02, 12.35, 39.21], [-5.46, 11.58, 38.6], [-1.06, 11.29, 37.6], [-3.53, 10.59, 37.03], [-5.61, 13.52, 36.72], [-7.85, 12.67, 34.88], [-4.19, 10.93, 34.64], [-5.38, 13.34, 34.04], [-2.28, 9.98, 32.96], [-3.47, 12.39, 32.37], [-6.84, 12.21, 32.15], [-2.03, 9.79, 30.27], [-4.07, 12.79, 29.89], [-6.6, 12.13, 29.49], [-2.22, 11.7, 28.26], [-4.7, 11.01, 27.99], [-6.8, 14.04, 27.46]], "largest_force_eV_per_A": 0.045}, "notes_on_the_results": {"warnings": ["NbAs₂ has few states at its Fermi level, which its faces, strain or doping can therefore move, and it's calculated without spin–orbit coupling."]}, "run_times": ["structure search with the learned potential PET-MAD and D3 (228 atoms): 573 s on 16 vCPUs (AMD EPYC).", "r²SCAN+rVV10 potentials and edges of a bulk crystal in our DFT code (20 atoms): 7 s on 16 vCPUs (Intel Xeon).", "HSE06 band edges of a bulk crystal in our DFT code (20 atoms): 15 s on 16 vCPUs (AMD EPYC).", "r²SCAN+rVV10 relaxation of a slab in our DFT code, 3 runs (108 to 228 atoms): 174 to 1,223 s each on 16 vCPUs (AMD EPYC, Intel Xeon).", "r²SCAN+rVV10 single point of a slab in our DFT code (228 atoms): 620 s on 60 vCPUs (Intel Xeon).", "r²SCAN+rVV10 single point of a slab in our DFT code, 2 runs (108 to 120 atoms): 248 to 324 s each on 16 vCPUs (AMD EPYC)."]}